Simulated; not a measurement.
{"formula": "GaTiV3Se8", "space_group": "R3m", "property": "magnetic ordering temperature, exchange couplings and magnons", "method": {"name": "r²SCAN fit to collinear orders' energies, with a classical Monte Carlo", "program": "The DFT code and UppASD 6.0.2", "known_error": "On insulators in our tests, it came within a quarter of the measured ordering temperature for 8 of 17, and was mostly too high."}, "notes": ["These values belong to the calculated collinear order, which may well not be the real one, and another order would have others.", "The couplings are from the energies of collinear orders, with the relaxed crystal held. 18 runs were made, in cells of up to 26 atoms. The k-meshes have 72 to 125 points.", "The Curie–Weiss temperature is much rougher than an ordering temperature, and can have the wrong sign where couplings compete.", "A coupling's neighbours are the number of such pairs that an atom of its first site has, on average.", "With the same couplings, quantum spins S would have mean-field and Curie–Weiss temperatures (S + 1)/S times as large as these classical ones.", "The remaining notes are on the crystal's structure and ground state.", "r²SCAN can choose the wrong magnetic order, or give one to a crystal that really has none."], "caution": "Some of these results are doubtful; see the notes after them.", "values": {"curie_temperature_K": 91, "mean_field_temperature_K": 816, "curie_weiss_temperature_K": 816, "model_keeps_the_order": true, "magnon_bandwidth_meV": 316, "mean_spins_with_what_they_induce_μB": {"V": 2.0}, "chief_couplings": [{"pair": "V–V", "distance_Å": 3.16, "neighbours": 2, "J_meV": 97.6}, {"pair": "V–V", "distance_Å": 6.35, "neighbours": 4, "J_meV": 3.9}]}, "structure": {"cell": {"a": 7.308, "c": 18.057}, "sites": [["Ga", "3a", 0, 0, 0], ["Ti", "3a", 0, 0, 0.3906], ["V", "9b", 0.189, 0.811, 0.2038], ["Se", "3a", 0, 0, 0.1359], ["Se", "3a", 0, 0, 0.6275], ["Se", "9b", 0.1695, 0.8305, 0.4557], ["Se", "9b", 0.1789, 0.8211, 0.9524]], "relaxed_in": "r²SCAN", "starting_structure": "a guess, made by putting other elements into another crystal's structure, and relaxing or resizing it with learned potentials"}, "ground_state": {"method": "r²SCAN", "program": "dft", "energy_above_hull_meV_per_atom": 0, "magnetic_order": "ferromagnetic", "kind_of_order_is_decided_in_this_method": false}, "notes_on_the_results": {"notes": ["They are fitted to E = −Σ J e·e over pairs of unit vectors, so a positive J favours parallel spins. There are 7 couplings, out to 7.4 Å, which take in those of longer bonds. Of the couplings, 5 are too small to tell from none, and taken as none. The fit has no separate term for one bond within that reach, at 7.35 Å, so its coupling is either missing or taken in by others. The fit misses the energies by 3.4 meV per spin, where those energies span 150 meV per spin. So large a misfit could hide weak couplings that matter, so the results are rough. In this method it is a metal, whose couplings can reach much further than these cells show, so the fit is rougher than an insulator's.", "All of one atom's couplings add up to: V +211 meV.", "In the model this order is stable against every small turn, so no spiral, canting or other order lies lower.", "In one direction its order has next to no stiffness, since its layers or chains are hardly coupled or since couplings cancel, and a lone layer or chain of such spins never quite orders. So the Monte Carlo's figure is only an estimate: the temperature at which the order spreads across the finite sample that was simulated, or across one of its layers. Whether and where the real crystal orders would depend on its anisotropy and on quantum fluctuations, which are left out.", "The magnons are from linear spin-wave theory without anisotropy, and some spins twist almost freely, at least in one direction, so no stiffness is given for the long waves. The higher magnons would be broadened by the electrons' spin flips.", "The remaining notes are on the crystal's structure and ground state.", "The magnetic order is undecided, since the lowest states are too close to rank with confidence.", "The gap depends on the order: in r²SCAN and on the same k-points, another state, with opposed spins and no net moment, has a gap of 0.67 eV.", "The Ti ions lie on a symmetry axis and, by a rough count from the net moment, may have their d level partly filled, and no run started from a Jahn–Teller distortion that alternates from ion to ion. So r²SCAN could have missed a gap that needs such a distortion, or an order of the orbitals or charges.", "Calculated moments can open a gap as narrow as this crystal's in one that is really a metal, as r²SCAN's do in TaSe₂, though a real gap may also be wider."]}, "run_times": {"this_property": ["r²SCAN single point, 17 runs (spin-polarised): from 30 s (13 atoms, 5×5×5 k-mesh) to 3.2 min (26 atoms, 72 k-points) on 16 vCPUs, summing to 25 min.", "r²SCAN single point (13 atoms, 5×5×5 k-mesh, spin-polarised): 35 s on 4 vCPUs (AMD EPYC).", "UppASD, classical Heisenberg Monte Carlo temperature scan with the model's ground state and spin waves (3 spins and 9 couplings per cell, supercells of some thousands of spins): 40 s on 16 vCPUs (AMD EPYC).", "Together these used 6.8 vCPU-hours."]}}